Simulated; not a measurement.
{"formula": "Sc2PoS2", "space_group": "Immm", "property": "band gap", "method": {"name": "HSE06, without phonons or spin–orbit coupling, but for the values that name the coupling", "program": "dft", "known_error": "We have no test against measurement on compounds of Po or At, and in our tests on 56 of Tl, Pb or Bi, HSE06 without spin–orbit coupling missed the measured gap by 0.5 eV on average, and was usually too wide."}, "notes": ["HSE06's band edges were sought on its k-mesh, at points where the ground state's bands lie at or near their edges, and where its own levels pointed to a narrower gap. So a place that symmetry doesn't fix is usually taken from those bands, and is only rough.", "The change that spin–orbit coupling makes to the gap is from HSE06 made self-consistent with it.", "In our tests on 16 gaps under 4 eV, HSE06 with the coupling was 0.2 eV narrower than measured on average, and it can be 1 eV narrower in an ionic crystal.", "Coordinates of k are in the reciprocal axes of the conventional cell.", "The remaining notes are on the crystal's structure and ground state.", "Nearly all the compounds of Po from which the hull is built are copies of like elements' compounds, so a missing competing phase is likelier than usual.", "The ground state's two gaps alone don't show whether spin–orbit coupling has inverted the bands."], "structure": {"cell": {"a": 3.941, "b": 5.076, "c": 12.798}, "sites": [["Sc", "4i", 0, 0, 0.1737], ["Po", "2b", 0, 0.5, 0.5], ["S", "4j", 0.5, 0, 0.3029]], "relaxed_in": "r²SCAN+rVV10", "starting_structure": "a guess, made by putting other elements into another crystal's structure, with its cell estimated from like compounds, by learned potentials and a fit to DFT's volumes"}, "values": {"band_gap_eV": 1.05, "gap_type": "indirect", "valence_top_at": "Γ", "conduction_bottom_at": "near k = (0.27, 0, 1)", "least_direct_gap_eV": 1.6, "least_direct_gap_at": "near k = (0.38, 0, 1)", "band_gap_with_spin_orbit_eV": 0.71, "least_direct_gap_with_spin_orbit_eV": 1.29}, "ground_state": {"method": "r²SCAN+rVV10", "program": "dft", "energy_above_hull_meV_per_atom": 36, "band_gap_eV": 0.64, "band_gap_with_spin_orbit_eV": 0.35, "magnetic_order": "none"}, "run_times": {"this_property": ["HSE06 single point with band energies (5 atoms, 144 k-points, bands at 5 k-points): 23 s on 16 vCPUs (Intel Xeon).", "HSE06+SOC single point with band energies (5 atoms, 144 k-points, bands at 2 k-points): 4.8 min on 16 vCPUs (Intel Xeon).", "Together these used 82 vCPU-minutes."]}}